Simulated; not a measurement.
{"formula": "Ba2AgF6", "space_group": "Cmce", "property": "effective masses", "method": {"name": "r²SCAN without spin–orbit coupling or phonons, as the bare bands' conductivity masses, averaged over each edge's carriers at 300 K", "program": "The DFT code and BoltzTraP2 26.3.1", "known_error": "We have no test on magnets or on bands as narrow as its electrons' and holes', whose masses depend strongly on the functional, and whose real carriers often hop as small polarons."}, "notes": ["A carrier's mass is the harmonic mean over directions.", "The distance to the next band is the least at one k-point, among the states within 0.1 eV of the edge.", "A density-of-states mass is that of one band with both spins which would hold as many carriers.", "The moments are held in their order, which a real crystal may have lost at 300 K. Another order, even of nearly the same energy, can halve or double a heavy mass.", "Values are capped at 50 mₑ. A heavier mass is only rough, and the interpolation's noise can make it far too light.", "Coordinates of k are in the reciprocal axes of the conventional cell.", "The remaining notes are on the crystal's structure and ground state.", "r²SCAN can choose the wrong magnetic order, or give one to a crystal that really has none."], "caution": "Some of these results are doubtful; see the notes after them.", "values": {"electron_mass_mₑ": 5.7, "electron_masses_by_direction_mₑ": {"along c": 3.3, "along b": 4.8, "along a": "over 50"}, "electron_density_of_states_mass_mₑ": 7.1, "effective_density_of_conduction_states_at_300_K_per_cm3": 4.8e+20, "conduction_bottom_at": "near k = (1, 0, 0.33)", "distance_to_the_next_conduction_band_of_its_spin_eV": 0.0, "distance_to_the_conduction_bottom_of_the_other_spin_eV": 3.63, "hole_mass_mₑ": 3.9, "hole_masses_by_direction_mₑ": {"along c": 2.5, "along b": 2.7, "along a": "over 50"}, "hole_density_of_states_mass_mₑ": 11, "effective_density_of_valence_states_at_300_K_per_cm3": 9.4e+20, "valence_top_at": "Γ", "distance_to_the_next_valence_band_of_its_spin_eV": 0.0, "distance_to_the_valence_top_of_the_other_spin_eV": 0.24}, "structure": {"cell": {"a": 15.765, "b": 6.094, "c": 6.123}, "sites": [["Ag", "4a", 0, 0, 0], ["Ba", "8d", 0.344, 0, 0], ["F", "8d", 0.1311, 0, 0], ["F", "8e", 0.25, 0.2481, 0.25], ["F", "8f", 0, 0.1829, 0.6422]], "relaxed_in": "r²SCAN", "starting_structure": "a guess, made by putting other elements into another crystal's structure, and relaxing or resizing it with learned potentials"}, "ground_state": {"method": "r²SCAN", "program": "dft", "energy_above_hull_meV_per_atom": 14, "magnetic_order": "ferromagnetic", "kind_of_order_is_decided_in_this_method": false}, "notes_on_the_results": {"notes": ["Electrons, whose edge lies at a point near k = (1, 0, 0.33): 3.31 mₑ along c, 4.81 along b and 64 along a, with a harmonic mean of 5.71. Their density-of-states mass, that of one band with both spins which would hold as many carriers as all their valleys do, is 7.11 mₑ. At the edge's own wavevector, the next band of its spin lies 0.14 eV higher. Among the states within 0.1 eV of the edge, that vertical distance falls to zero. The other spin's edge lies about 3.63 eV higher.", "Holes, whose edge lies at Γ: 2.54 mₑ along c, 2.70 along b and 740 along a, with a harmonic mean of 3.92. Their density-of-states mass, that of one band with both spins which would hold as many carriers as all their valleys do, is 11.2 mₑ. Two bands of one spin meet at the edge. The other spin's edge lies about 0.24 eV lower.", "The gap of these bands, 1.06 eV, is well under HSE06's, 2.73, so their edges may be other states than the real ones, or have other shapes.", "The remaining notes are on the crystal's structure and ground state.", "The magnetic order is undecided, since the lowest states are too close to rank with confidence.", "Without a U, the gap in r²SCAN of a compound with moments on an open d shell can be several times too narrow."]}, "run_times": {"this_property": ["r²SCAN single point with band energies, 7 runs (18 atoms, 288 k-points, spin-polarised): from 23 s (bands at 1 k-point) to 59 s (bands at 320 k-points) on 16 vCPUs (AMD EPYC), summing to 4.9 min.", "BoltzTraP2, band interpolation and Boltzmann transport (18 atoms, 5 bands, 583 irreducible k-points): 22 s on 4 vCPUs (Intel Xeon).", "Together these used 79 vCPU-minutes."]}}